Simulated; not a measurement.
{"subject": "Segregation of Ru to the Σ13 (431)[-111] symmetric tilt boundary of Mo (bcc)", "series": ["Guests at the Σ13 (431)[-111] symmetric tilt boundary of Mo (bcc), in which the guest changes", "Ru at the grain boundaries of Mo (bcc), in which the boundary changes", "Ru at the Σ13 (431)[-111] symmetric tilt boundary of bcc metals, in which the host changes"], "method": "Plane-wave PAW r²SCAN, at a cutoff of 450 eV, with no spin–orbit coupling, zero-point energy or entropy. The periodic cell has 160 sites and one guest for every 1.01 nm² of the boundary, 10.3 Å from its images. Its size is fixed, and its second boundary, whose atoms are held, is 12.6 Å away. The learned potential PET-MAD proposed forms at the boundary from 21 starts. r²SCAN relaxed 6 of those forms, mostly the likeliest to be lowest. The perfect crystal, in a cell of 128 sites, was searched likewise. The starts had the guest both on sites and in holes, and an atom that it replaces goes to the perfect crystal. A guest beside a vacancy wasn't tried, and a large one may lie lower there. Relaxations ran to 0.015 eV/Å, looser than the program's default, on 4 k-points with a Gaussian smearing of 0.25 eV. Each energy is a single point on 24 k-points, at a smearing of 0.15 eV, with a search for lower electronic states, extrapolated to no smearing. In those the program solves a few k-points and interpolates to the rest, which isn't its default, and the search's trials take a coarser mesh. The other cells' meshes are about as dense. The other methods are such single points on r²SCAN's lowest structures, scaled to their own volume of Mo: PBEsol (360 eV, lengths × 0.9932) and RPBE (360 eV, lengths × 1.008). Neighbours are an element's atoms up to 1.25 times as far as its nearest. A segregation energy is a form's energy less that of the guest's lowest form in the perfect crystal, so a negative one means that the boundary binds it. Whether the guest would dissolve or precipitate isn't tested.", "known_errors": "In our tests on 14 cases in metals, twice the area moved the lowest segregation energy by 0.04 eV on average (6% of the mean size, and at most 0.20 eV), and the change in the work of separation by 0.05 eV on average (5% of the mean size, and at most 0.39 eV). Harder searches on other potentials found a form over 0.05 eV lower, in the bulk or at the boundary, in none of 40 random cases, and on the faces in 1 of 40.", "lab_check": "This sort missed its lab check, of segregation energies in metals. Differences between guests' enthalpies in one metal were off by 0.43 eV, or 139% of their measured size. The median of three of our higher-energy boundaries stood for a polycrystal. Ours is the lowest site's energy at 0 K, while a measurement is made hot, and averages over many sites.", "clean_boundary": {"method": "r²SCAN", "crystal": "bcc", "sigma": 13, "disorientation_deg": 27.8, "energy_J_m2": 1.931, "excess_volume_A": 0.25, "work_of_separation_J_m2": 4.53, "roomiest_hole_radius_A": 2.06, "roomiest_hole_radius_in_the_bulk_A": 1.76, "repeat_in_coincidence_cells": 1, "found_by": "A search of 2,399 trials on interatomic potentials, ranked by the learned PET-MAD, varied the grains' slide, the boundary's number of atoms and its repeat, at the crystal's composition. r²SCAN relaxed the lowest candidates, and this is the lowest of those that ended soundly, or the simplest that ties with it."}, "in_the_perfect_crystal": [{"form": "in place of Mo", "r²SCAN": {"site_without_the_guest": {"neighbours": "14 Mo at a mean 2.91 Å", "Voronoi_volume_A3": 15.6}, "guest_to_neighbours_A": {"Mo": [2.74, 2.74, 2.74, 2.74, 2.74, 2.74, 2.74, 2.74, 3.12, 3.12, 3.12, 3.12, 3.12, 3.12]}, "guest_Voronoi_volume_A3": 15.7, "largest_move_of_the_host_A": 0.03, "guest_Bader_charge_e": -0.86}}], "at_the_boundary": [{"form": "in place of Mo, 0.6 Å from the plane (the tightest site)", "such_places_per_nm2": 7.9, "r²SCAN": {"site_without_the_guest": {"neighbours": "10 Mo at a mean 2.78 Å", "Voronoi_volume_A3": 15.5}, "guest_to_neighbours_A": {"Mo": [2.47, 2.52, 2.66, 2.67, 2.74, 2.76, 2.86, 2.96, 2.97, 3.07]}, "guest_Voronoi_volume_A3": 15.3, "largest_move_of_the_host_A": 0.08, "guest_Bader_charge_e": -1.0, "segregation_energy_eV": -0.9}}, {"form": "in place of Mo, 1.7 Å from the plane", "such_places_per_nm2": 7.9, "r²SCAN": {"site_without_the_guest": {"neighbours": "9 Mo at a mean 2.78 Å", "Voronoi_volume_A3": 16.4}, "guest_to_neighbours_A": {"Mo": [2.46, 2.64, 2.67, 2.68, 2.73, 2.78, 2.94, 2.95, 3.0]}, "guest_Voronoi_volume_A3": 16.3, "largest_move_of_the_host_A": 0.14, "guest_Bader_charge_e": -0.84, "segregation_energy_eV": -0.51}}, {"form": "in place of Mo, 2.3 Å from the plane", "such_places_per_nm2": 7.9, "r²SCAN": {"site_without_the_guest": {"neighbours": "11 Mo at a mean 2.84 Å", "Voronoi_volume_A3": 16.2}, "guest_to_neighbours_A": {"Mo": [2.54, 2.68, 2.68, 2.68, 2.73, 2.78, 2.79, 2.94, 3.05, 3.06, 3.1]}, "guest_Voronoi_volume_A3": 16.0, "largest_move_of_the_host_A": 0.06, "guest_Bader_charge_e": -0.85, "segregation_energy_eV": -0.46}}, {"form": "in place of Mo, 2.9 Å from the plane", "such_places_per_nm2": 7.9, "r²SCAN": {"site_without_the_guest": {"neighbours": "14 Mo at a mean 2.90 Å", "Voronoi_volume_A3": 15.5}, "guest_to_neighbours_A": {"Mo": [2.64, 2.69, 2.7, 2.73, 2.74, 2.76, 2.81, 2.86, 2.97, 3.07, 3.08, 3.14, 3.17, 3.19]}, "guest_Voronoi_volume_A3": 15.6, "largest_move_of_the_host_A": 0.06, "guest_Bader_charge_e": -0.83, "segregation_energy_eV": -0.2}}, {"form": "in place of Mo, 0.9 Å from the plane (the roomiest site)", "such_places_per_nm2": 7.9, "r²SCAN": {"site_without_the_guest": {"neighbours": "12 Mo at a mean 2.95 Å", "Voronoi_volume_A3": 17.7}, "guest_to_neighbours_A": {"Mo": [2.69, 2.71, 2.76, 2.76, 2.8, 2.81, 2.83, 2.93, 3.11, 3.14, 3.27, 3.27, 3.36]}, "guest_Voronoi_volume_A3": 17.5, "largest_move_of_the_host_A": 0.09, "guest_Bader_charge_e": -0.72, "segregation_energy_eV": -0.19}}, {"form": "in place of Mo, 3.5 Å from the plane", "such_places_per_nm2": 7.9, "r²SCAN": {"site_without_the_guest": {"neighbours": "14 Mo at a mean 2.92 Å", "Voronoi_volume_A3": 15.9}, "guest_to_neighbours_A": {"Mo": [2.65, 2.72, 2.73, 2.75, 2.79, 2.81, 2.82, 2.86, 3.01, 3.09, 3.14, 3.15, 3.16, 3.19]}, "guest_Voronoi_volume_A3": 16.0, "largest_move_of_the_host_A": 0.08, "guest_Bader_charge_e": -0.84, "segregation_energy_eV": -0.13}}], "lowest_form": {"segregation_energy_eV": {"r²SCAN": -0.9, "PBEsol": -0.83, "RPBE": -0.81}, "agreement": "The methods agree on the sign. In r²SCAN, PBEsol and RPBE the boundary binds the guest. They span 0.09 eV, or 10% of the largest."}, "cohesion": {"method": "The cell is parted at the weakest cut that was found for the clean boundary (others may be as weak) by 13 Å of vacuum, with a dipole correction, and relaxed. The change in the work of separation is the guest's energy on the faces less that in its lowest form at the boundary (Rice and Wang's measure), so a positive one strengthens it and a negative one embrittles it. This is ideal brittle parting, with no plasticity, and it matters only as far as the guest gathers there. r²SCAN relaxed 4 of the potential's forms on the faces.", "lab_check": "This sort passed its lab check, of the sign of a guest's effect on cohesion in metals. Most of those measurements are loose, and the size of the change is unchecked.", "with_the_guest_in_its_lowest_form_on_or_just_under_either_face": {"form": "in place of Mo, in the outermost plane of a face", "r²SCAN": {"site_without_the_guest": {"neighbours": "8 Mo at a mean 2.80 Å"}, "guest_to_neighbours_A": {"Mo": [2.47, 2.58, 2.64, 2.72, 2.78, 2.89, 3.04, 3.07]}, "largest_move_of_the_host_A": 0.05, "guest_Bader_charge_e": -0.82, "change_in_work_function_eV": 0.02, "segregation_energy_eV": -0.85}, "change_in_work_of_separation_eV_per_guest": {"r²SCAN": 0.04, "PBEsol": 0.06, "RPBE": -0.02}, "at_this_coverage": {"r²SCAN": {"J_m2": 0.01, "percent_of_the_clean_work": 0.1}}, "agreement": "In PBEsol it raises the work of separation of the boundary. In r²SCAN and RPBE the value is within 0.05 eV of zero. They span 0.08 eV, or 133% of the largest."}, "with_the_guest_left_where_that_cut_finds_it": "the same form"}, "structure": {"about": "The lowest form at the boundary, relaxed in r²SCAN, in Å, from the guest outwards. The boundary is normal to z.", "cell": [[10.915, 0.0, 0.0], [-4.548, 9.276, 0.0], [0.0, 0.0, 25.211]], "atoms": "Ru 0.00 0.00 0.00; Mo -0.69 -0.52 2.31; Mo 0.78 1.71 -1.68; Mo 0.75 -2.54 -0.25; Mo -1.04 -0.85 -2.30; Mo 2.74 0.01 0.02; Mo -2.76 0.00 0.01; Mo 1.24 2.13 1.45; Mo 1.68 -0.84 -2.29; Mo -1.49 2.08 1.50; Mo -1.93 1.69 -1.68; Mo 2.02 -0.53 2.33; Mo -1.96 -2.53 -0.27; Mo 0.33 -2.93 2.95; Mo -3.41 -0.53 2.34; Mo 3.50 1.71 -1.69; Mo -0.14 0.97 -4.13; Mo -0.24 4.10 -1.09; Mo 0.29 1.33 4.06; Mo 3.47 -2.54 -0.27; Mo -0.17 -3.30 -2.82; Mo -3.76 -0.85 -2.32; Mo 3.96 2.11 1.52; Mo -2.39 -2.93 2.96; Mo -0.45 -4.62 1.24; Mo -2.43 1.33 4.07; Mo 2.49 4.12 -1.09; Mo -4.23 2.10 1.52; Mo 2.58 0.97 -4.14; Mo 2.56 -3.30 -2.82; Mo 0.77 -1.54 -4.74; Mo -1.06 3.46 -3.53; Mo 4.43 -0.84 -2.31; Mo 1.22 -1.17 4.78; Mo -2.87 0.96 -4.14; Mo -1.51 -1.17 4.79; Mo 3.06 -2.93 2.95; Mo -2.97 4.10 -1.09; Mo -0.56 3.78 3.55; Mo 1.67 3.47 -3.53; Mo -2.90 -3.31 -2.83; Mo 3.01 1.34 4.06; Mo -4.67 1.70 -1.70; Mo 2.27 -4.64 1.24; Mo 4.76 -0.53 2.34; Mo -1.95 -1.54 -4.76; Mo 5.45 0.00 0.01; Mo 2.16 3.79 3.57; Mo -3.18 -4.62 1.24; Mo 3.50 -1.54 -4.74; Mo -3.29 3.79 3.56; Mo -3.78 3.46 -3.53; Mo 3.94 -1.17 4.78; Mo -4.24 -1.17 4.78; Mo -0.59 -3.67 5.40; Mo -0.61 0.61 6.59; Mo 0.77 2.74 -6.01; Mo -1.07 0.25 -6.60; Mo -5.17 1.33 4.08; Mo 6.21 -2.54 -0.28; Mo -1.07 -4.03 -5.34; Mo 1.65 0.25 -6.60; Mo -4.68 -1.54 -4.75; Mo 5.29 -3.30 -2.83; Mo 1.24 3.10 5.99; Mo 2.14 -3.68 5.39; Mo -1.95 2.74 -6.01; Mo 1.66 -4.03 -5.34; Mo -1.49 3.10 5.99; Mo 5.00 -4.63 1.24; Mo 2.12 0.61 6.59; Mo -5.60 0.96 -4.14; Mo -5.70 4.11 -1.09; Mo 5.79 -2.93 2.95; Mo -3.32 -3.67 5.40; Mo -3.34 0.61 6.59; Mo 3.50 2.74 -6.01; Mo 0.33 -1.90 7.26; Mo -0.15 -2.25 -7.20; Mo -3.80 0.25 -6.60; Mo -2.40 -1.90 7.26; Mo 4.38 0.25 -6.60; Mo -4.22 3.10 6.00; Mo -6.02 3.79 3.57; Mo 2.58 -2.25 -7.20; Mo 4.38 -4.02 -5.34; Mo -2.88 -2.25 -7.20; Mo -4.68 2.74 -6.01; Mo 3.05 -1.90 7.26; Mo 4.86 -3.67 5.40; Mo -6.51 3.47 -3.53; Mo 4.85 0.61 6.59; Mo -0.12 2.02 -8.52; Mo 0.31 2.38 8.45; Mo 1.21 -4.39 7.85; Mo 0.73 -0.44 -9.04; Mo -1.06 4.52 -7.82; Mo -2.42 2.38 8.45; Mo -1.52 -4.39 7.85; Mo 2.60 2.02 -8.52; Mo 1.22 -0.12 9.07; Mo 1.67 4.52 -7.82; Mo -1.51 -0.12 9.07; Mo -2.85 2.02 -8.52; Mo 5.30 -2.25 -7.20; Mo -2.00 -0.44 -9.04; Mo 3.04 2.38 8.45; Mo 5.78 -1.90 7.26; Mo 3.46 -0.44 -9.04; Mo -6.95 3.10 6.00; Mo 7.11 -4.03 -5.34; Mo -3.79 4.52 -7.82; Mo 3.93 -4.39 7.85; Mo 3.95 -0.12 9.07; Mo -4.23 -0.12 9.07; Mo -0.58 -2.62 9.77; Mo -1.08 -2.99 -9.65; Mo -5.15 2.39 8.45; Mo -4.73 -0.44 -9.04; Mo 1.65 -2.99 -9.65; Mo 2.15 -2.62 9.77; Mo -5.58 2.02 -8.52; Mo -3.31 -2.62 9.77; Mo -3.81 -2.99 -9.65; Mo 0.86 3.88 -10.27; Mo 4.38 -2.99 -9.65; Mo -0.62 1.65 10.90; Mo -1.87 3.88 -10.27; Mo -6.51 4.52 -7.82; Mo 1.19 4.20 10.29; Mo 6.66 -4.39 7.85; Mo -1.05 1.25 -11.08; Mo -1.54 4.20 10.29; Mo 2.11 1.65 10.90; Mo 4.88 -2.62 9.77; Mo 1.68 1.25 -11.08; Mo -0.28 -1.30 -11.36; Mo -3.35 1.65 10.90; Mo 0.41 -0.76 11.52; Mo 2.45 -1.30 -11.36; Mo -2.32 -0.76 11.52; Mo -3.78 1.25 -11.08; Mo -3.01 -1.30 -11.36; Mo -4.59 3.88 -10.27; Mo -4.27 4.20 10.28; Mo 3.14 -0.76 11.52; Mo 4.41 1.25 -11.08; Mo 5.17 -1.30 -11.36; Mo -6.08 1.65 10.90; Mo -5.05 -0.76 11.52; Mo 1.22 -3.39 12.33; Mo -1.50 -3.39 12.33; Mo 0.17 3.34 -12.60; Mo -7.00 4.20 10.29; Mo -7.32 3.88 -10.27; Mo -2.56 3.34 -12.60; Mo 2.90 3.34 -12.60; Mo 3.95 -3.39 12.33; Mo -5.29 3.34 -12.60; Mo 6.68 -3.39 12.33"}, "run_times": ["relaxations with the learned potential PET-MAD, which propose the guest's sites, 3 runs (128 to 160 atoms): 87 to 120 s each on 16 vCPUs (AMD EPYC).", "r²SCAN relaxation, 12 runs (128 to 160 atoms): 177 to 1,398 s each on 8 vCPUs (AMD EPYC, Intel Xeon).", "r²SCAN single point, with a search for lower electronic states, in the DFT code, 8 runs (128 to 160 atoms): 340 to 3,324 s each on 16 vCPUs (AMD EPYC, Intel Xeon).", "r²SCAN single point, with a search for lower electronic states, in the DFT code, 2 runs (128 to 160 atoms): 47 to 69 s each on one H200.", "PBEsol stresses of the perfect crystal, for its lattice, in the DFT code (1 atoms): 5 s on 16 vCPUs (AMD EPYC).", "PBEsol single point, with a search for lower electronic states, in the DFT code, 2 runs (128 atoms): 25 to 27 s each on one H200.", "RPBE stresses of the perfect crystal, for its lattice, in the DFT code (1 atoms): 4 s on 16 vCPUs (AMD EPYC).", "RPBE single point, with a search for lower electronic states, in the DFT code, 2 runs (128 atoms): 15 to 18 s each on one H200.", "PBEsol single point, with a search for lower electronic states, in the DFT code, 4 runs (160 atoms): 23 to 34 s each on one H100.", "RPBE single point, with a search for lower electronic states, in the DFT code, 4 runs (160 atoms): 25 to 40 s each on one H100.", "r²SCAN relaxation (160 atoms): 354 s on 16 vCPUs (AMD EPYC).", "r²SCAN relaxation, 5 runs (160 to 161 atoms): 19 to 32 s each on one H100.", "r²SCAN single point, with a search for lower electronic states, in the DFT code (160 atoms): 106 s on one H100."]}